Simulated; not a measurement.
{"formula": "Zr3Ru3Ge2Si", "space_group": "P-62m", "property": "plasma frequency and Fermi velocity", "method": {"name": "r²SCAN", "program": "The DFT code and BoltzTraP2 26.3.1", "known_error": "In our tests on 28 metals, its plasma frequencies missed the measured ones by 13% in the median and were mostly too high, most of all in the magnets Fe and FeSn, at 1.7 and 2.6 times the measured."}, "notes": ["BoltzTraP2 interpolated the bands from 312 irreducible k-points. The sums over the Fermi surface are at 300 K, without spin–orbit coupling. The plasma frequency is Drude's, unscreened. All electrons are taken to have one mean free path λ, which isn't calculated. Correlations that make electrons heavier are left out."], "caution": "Some of these results are doubtful; see the notes after them.", "structure": {"cell": {"a": 6.771, "c": 3.684}, "sites": [["Zr", "3f", 0.4094, 0, 0], ["Ru", "3g", 0.7601, 0, 0.5], ["Ge", "2d", "1/3", "2/3", 0.5], ["Si", "1a", 0, 0, 0]], "relaxed_in": "r²SCAN", "starting_structure": "a guess, made by putting other elements into another crystal's structure, and relaxing or resizing it with learned potentials"}, "values": {"plasma_frequency_eV": 3.94, "rms_fermi_velocity_1e5_m_per_s": 4.8, "resistivity_times_mean_free_path_1e-16_ohm_m2": 16.1, "lowest_plasma_frequency_eV": 1.87, "highest_plasma_frequency_eV": 6.28, "resistivity_times_mean_free_path_along_best_axis_1e-16_ohm_m2": 6.81, "resistivity_times_mean_free_path_along_worst_axis_1e-16_ohm_m2": 50.5}, "ground_state": {"method": "r²SCAN", "program": "dft", "energy_above_hull_meV_per_atom": 0, "magnetic_order": "none"}, "notes_on_the_results": {"notes": ["The plasma frequency is 1.87 eV in the ab plane and 6.28 along c, with a root mean square of 3.94. On their own k-mesh, these sums have 0.42 states per eV and atom at the Fermi level.", "The resistivity times λ is 50.5 × 10⁻¹⁶ Ω m² in the ab plane and 6.81 along c, with a harmonic mean of 16.1.", "Its free electrons move almost only along one direction. Such a metal often opens a gap by a Peierls distortion, which needs a larger cell or less symmetry than the relaxation allows."]}, "run_times": {"this_property": ["r²SCAN single point with band energies, 2 runs (9 atoms, 396 k-points): 20 s (bands at 56 k-points) and 32 s (bands at 140 k-points) on 4 vCPUs (AMD EPYC).", "r²SCAN single point with band energies, 3 runs (9 atoms, 396 k-points): from 13 s (bands at 312 k-points) to 20 s (bands at 320 k-points) on 16 vCPUs (AMD EPYC), summing to 51 s.", "BoltzTraP2, band interpolation and Boltzmann transport, 3 runs (9 atoms, 5 bands): from 4 s (56 irreducible k-points) to 4 s (312 irreducible k-points) on 4 vCPUs, summing to 12 s.", "Together these used 18 vCPU-minutes."]}}